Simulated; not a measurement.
{"property": "energy of slip along a plane", "host": "Ir", "host_structure": "fcc", "slip": "slip by 1/6[1 1 -2] on (1 1 1)", "condition": "+2% of biaxial strain", "series": ["The slip by 1/6[1 1 -2] on (1 1 1) in fcc Ir, by biaxial strain"], "definition": "It's the generalised stacking-fault energy: the excess over the perfect crystal, for each unit of area, as the crystal above a plane slips on that below. Its highest value is the unstable fault energy, and isn't a dislocation's Peierls barrier. On the straight path the atoms and the cell relax only along the normal. No atom relaxes along the vector, and the plane keeps its smallest cell, so a lower route may exist. The strain lies in the fault's plane, and the crystal is free along the normal.", "method": "r²SCAN, with plane waves and PAW, in a leaning periodic cell of 10 atoms with no vacuum, and one slip plane in its 22 Å. The learned potential PET-MAD mapped 77 shifts, up to 0.6 Å to either side of the straight path, in the unstrained neutral crystal. It found no route over 4% lower, and r²SCAN's top fell by under 2% when it was shaken and freed sideways. The plane waves faded out smoothly about a cutoff of 570 eV, with Gaussian smearing of 0.2 eV, and energies are taken to zero width. It was relaxed on 17×17×2 (generalised) k-points, and its energy is on 31×31×4 (generalised). The DFT code's search for lower electronic states ran on each final structure, and included magnetic ones. PBEsol, RPBE and LDA repeated the highest points and the end as single points on r²SCAN's structures, at 330, 330 and 330 eV. The structures were scaled by 0.996 for PBEsol, 1.011 for RPBE and 0.991 for LDA, which brings the pure host to that functional's own volume. There is no spin–orbit coupling, and no vibration or temperature. Neighbours are listed out to 3.32 Å, or to 1.22 times the nearest one's distance if that is more.", "known_errors": "The energy of slip hasn't been checked against measurements. Cells half as long again moved six curves' tops by 0.3% on average. A search on a wider grid, with about four times the points, found no lower unbroken path for any of 20 curves drawn at random. The effect of strain or of carriers hasn't been checked against measurements.", "geometry_r2SCAN": {"vector_in_the_printed_cells_ang": [1.387, 0.801, 0.0], "its_length_ang": 1.601, "gap_between_the_atomic_planes_ang": 2.198}, "straight_path": {"highest_energy_mJ_per_m2": {"r2SCAN": 716, "PBEsol": 720, "RPBE": 628, "LDA": 741}, "agreement": "The methods agree on the sign. They span 113, or 16% of their mean size.", "its_share_of_the_vector": 0.57, "steepest_slope_r2SCAN_GPa": 12.59, "curve_r2SCAN": {"share_of_the_vector": [0.1, 0.2, 0.3, 0.4, 0.5, 0.57, 0.6, 0.7, 0.8, 0.9, 1.0], "energy_mJ_per_m2": [76.2, 256, 452, 607, 696, 716, 713, 661, 557, 440, 384], "restoring_stress_GPa": [8.95, 12.43, 11.23, 7.65, 3.27, 0.1, -1.24, -5.29, -7.66, -6.34, 0.0], "expansion_along_the_normal_ang": [0.0, 0.02, 0.04, 0.05, 0.06, 0.06, 0.05, 0.04, 0.02, 0.0, -0.02], "shortest_distance_across_the_plane_ang": ["Ir–Ir 2.69", "Ir–Ir 2.67", "Ir–Ir 2.68", "Ir–Ir 2.68", "Ir–Ir 2.69", "Ir–Ir 2.69", "Ir–Ir 2.69", "Ir–Ir 2.69", "Ir–Ir 2.69", "Ir–Ir 2.70", "Ir–Ir 2.73"]}, "at_the_highest_point_r2SCAN": {"on_the_coarser_mesh_mJ_per_m2": 733, "nearest_inequivalent_atoms": [{"element": "Ir", "height_ang": -3.33, "neighbours_ang": "3 Ir at 2.702, 3 Ir at 2.717, 6 Ir at 2.773", "bader_charge_e": 0.02}, {"element": "Ir", "height_ang": -1.15, "neighbours_ang": "2 Ir at 2.686, 3 Ir at 2.702, 6 Ir at 2.773, 1 Ir at 3.244", "bader_charge_e": -0.02}], "cell_ang": [[2.773, 0.0, 0.0], [1.387, 2.402, 0.0], [-0.596, 1.257, 22.033]], "atoms_ang": ["Ir 1.387 0.801 1.070", "Ir 2.773 1.601 3.268", "Ir 1.387 2.402 5.467", "Ir 1.387 0.801 7.662", "Ir 2.773 1.601 9.839", "Ir 2.177 2.858 12.137", "Ir 2.177 1.257 14.314", "Ir 0.790 2.058 16.509", "Ir 2.177 2.858 18.709", "Ir 2.177 1.257 20.906"]}}, "energy_at_the_straight_path's_end_mJ_per_m2": {"r2SCAN": 384, "PBEsol": 335, "RPBE": 309, "LDA": 345}, "perfect_crystal_r2SCAN": {"space_group": "Fm-3m (225)", "unstrained_cell_to_which_the_indices_refer": {"a_ang": 3.845, "b_ang": 3.845, "c_ang": 3.845, "alpha": 90.0, "beta": 90.0, "gamma": 90.0}, "bulk_modulus_at_fixed_shape_and_sites_GPa": 377, "stress_xx_yy_zz_GPa_tension_positive": [14.8, 14.8, 0.0], "atoms": [{"element": "Ir", "neighbours_ang": "6 Ir at 2.719, 6 Ir at 2.773", "bader_charge_e": 0.0}]}, "run_times": ["r²SCAN relaxation of the perfect crystal, in the DFT code (1 atoms): 14 s on 8 vCPUs (AMD EPYC).", "a search of paths of slip on the learned potential PET-MAD (6 atoms): 20 s on 16 vCPUs (Intel Xeon).", "r²SCAN single points of the perfect crystal, in the DFT code (10 atoms): 241 s on 8 vCPUs (AMD EPYC).", "r²SCAN relaxations and single points along a slip, in the DFT code, 2 runs (10 atoms): 223 to 1,998 s each on 16 vCPUs (AMD EPYC).", "r²SCAN relaxations and single points along a slip, in the DFT code, in which at least one calculation stopped for want of memory (10 atoms): 303 s on 16 vCPUs (AMD EPYC).", "PBEsol search for the perfect crystal's volume, in the DFT code (1 atoms): 5 s on 8 vCPUs (AMD EPYC).", "PBEsol single points on r²SCAN's structures, in the DFT code (10 atoms): 107 s on 16 vCPUs (AMD EPYC).", "RPBE search for the perfect crystal's volume, in the DFT code (1 atoms): 4 s on 8 vCPUs (AMD EPYC).", "RPBE single points on r²SCAN's structures, in the DFT code (10 atoms): 103 s on 16 vCPUs (AMD EPYC).", "LDA search for the perfect crystal's volume, in the DFT code (1 atoms): 4 s on 8 vCPUs (AMD EPYC).", "LDA single points on r²SCAN's structures, in the DFT code (10 atoms): 92 s on 16 vCPUs (AMD EPYC)."]}